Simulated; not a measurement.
{"material": "amorphous Si₇₀Al₃₀ oxide", "family": "silicate, aluminate and oxynitride glasses", "design": {"Al": 30, "Mg": 0, "Sr": 0, "La": 0, "Y": 0, "Sc": 0, "Ta": 0, "Ti": 0, "nitrogen": 0}, "nominal_atomic_percent": {"Si": 24.56, "Al": 10.53, "O": 64.91}, "method": "One small cell of this glass, which a learned potential quenched from the melt. r²SCAN in the DFT code relaxed the atoms without spin, in a cell whose volume the potential had set, and HSE06 was run on the result. A gap lies between a cell's highest filled and lowest empty levels at Γ, so tail and defect states count. The formation energy is from the elements' crystals and O₂ and N₂ molecules, with no correction. The quench is many orders of magnitude faster than any real melt's, and the glass has no hydrogen or pores, so a deposited film may be denser or lighter. This composition may crystallise or unmix when it is really melted.", "check_against_measurements": "None of these values has been checked against measurements.", "atoms_in_the_cell": {"Al": 8, "O": 50, "Si": 19}, "shows_crystalline_order": false, "formation_energy_ev_per_atom": -2.934, "r2scan_gap_ev": 4.721, "hse06_gap_ev": 5.834, "relaxation": {"converged": true, "steps": 6, "energy_change_ev": -0.076, "largest_force_left_ev_per_angstrom": 0.065}, "structure_from_the_learned_potential": {"cubic_cell_side_angstrom": 10.343, "positions_angstrom": {"Al": [[1.758, 3.119, 2.592], [8.255, 0.454, 7.149], [3.814, 1.596, 4.364], [4.826, 9.224, 3.916], [9.06, 4.573, 9.657], [6.388, 9.012, 6.284], [2.212, 0.075, 2.116], [7.799, 6.297, 7.487]], "O": [[5.593, 4.058, 9.699], [6.054, 2.605, 7.36], [3.678, 6.922, 6.805], [3.128, 5.647, 3.404], [6.985, 0.831, 10.127], [2.106, 8.838, 6.146], [4.636, 9.347, 5.788], [9.182, 8.282, 3.739], [1.275, 6.349, 0.07], [8.872, 0.437, 3.561], [8.394, 2.986, 9.92], [5.471, 1.688, 4.893], [7.882, 6.217, 5.763], [6.645, 10.081, 7.728], [8.714, 6.529, 9.081], [8.46, 5.239, 3.483], [1.6, 3.777, 1.037], [9.194, 2.842, 2.701], [2.663, 8.341, 9.572], [1.0, 1.454, 2.58], [0.693, 4.441, 3.392], [2.853, 0.247, 0.502], [8.313, 9.376, 6.012], [10.338, 8.517, 9.435], [5.876, 5.804, 3.835], [9.181, 7.795, 1.246], [6.626, 9.224, 4.328], [0.913, 9.279, 2.255], [7.937, 1.622, 5.952], [3.339, 10.301, 8.07], [4.745, 5.622, 1.386], [3.18, 2.86, 3.439], [6.286, 7.468, 7.277], [4.502, 7.814, 3.017], [9.326, 4.979, 1.052], [9.348, 0.855, 0.933], [1.515, 6.311, 5.324], [0.759, 6.827, 2.847], [7.573, 8.681, 9.725], [4.894, 6.575, 9.283], [5.353, 5.042, 7.26], [3.655, 0.078, 3.278], [9.107, 0.768, 8.595], [3.11, 4.742, 9.613], [2.883, 1.012, 5.717], [0.379, 4.347, 9.078], [7.685, 4.648, 8.17], [1.251, 6.955, 7.81], [6.931, 3.857, 5.142], [5.031, 9.455, 9.795]], "Si": [[6.193, 3.966, 8.191], [1.583, 5.848, 3.78], [4.952, 6.539, 7.674], [4.592, 6.216, 2.91], [10.21, 8.097, 2.473], [3.214, 10.008, 6.482], [8.52, 1.42, 9.966], [6.572, 2.436, 5.776], [3.44, 9.751, 9.618], [9.668, 1.324, 2.441], [2.113, 7.248, 6.5], [6.516, 9.844, 9.376], [1.54, 4.738, 10.106], [9.451, 4.436, 2.533], [1.302, 7.543, 9.325], [7.267, 5.311, 4.568], [8.945, 7.893, 10.003], [8.295, 9.465, 4.339], [4.545, 5.233, 10.175]]}}, "structure_relaxed_by_dft": {"cubic_cell_side_angstrom": 10.343, "positions_angstrom": {"Al": [[1.765, 3.128, 2.608], [8.266, 0.475, 7.154], [3.793, 1.593, 4.375], [4.827, 9.237, 3.897], [9.087, 4.538, 9.67], [6.377, 9.032, 6.28], [2.207, 0.067, 2.103], [7.792, 6.262, 7.495]], "O": [[5.603, 4.067, 9.695], [6.065, 2.613, 7.364], [3.681, 6.909, 6.807], [3.115, 5.67, 3.385], [6.956, 0.867, 10.118], [2.099, 8.827, 6.183], [4.626, 9.335, 5.772], [9.164, 8.287, 3.738], [1.297, 6.353, 0.077], [8.886, 0.444, 3.564], [8.417, 2.973, 9.995], [5.449, 1.635, 4.924], [7.854, 6.18, 5.772], [6.636, 10.112, 7.717], [8.715, 6.57, 9.051], [8.423, 5.227, 3.47], [1.599, 3.785, 1.059], [9.208, 2.844, 2.671], [2.69, 8.329, 9.53], [1.012, 1.451, 2.571], [0.687, 4.446, 3.404], [2.858, 0.238, 0.492], [8.319, 9.387, 6.013], [0.029, 8.52, 9.449], [5.853, 5.813, 3.848], [9.162, 7.797, 1.236], [6.63, 9.244, 4.334], [0.897, 9.273, 2.236], [7.937, 1.618, 5.941], [3.377, 10.309, 8.065], [4.74, 5.615, 1.385], [3.182, 2.869, 3.46], [6.285, 7.488, 7.279], [4.508, 7.825, 2.987], [9.344, 4.995, 1.054], [9.315, 0.817, 0.949], [1.516, 6.325, 5.316], [0.735, 6.828, 2.84], [7.605, 8.735, 9.711], [4.891, 6.568, 9.284], [5.429, 5.065, 7.259], [3.653, 0.086, 3.274], [9.094, 0.777, 8.608], [3.111, 4.731, 9.617], [2.848, 0.994, 5.712], [0.39, 4.339, 9.086], [7.733, 4.61, 8.19], [1.26, 6.917, 7.822], [6.885, 3.829, 5.107], [5.04, 9.441, 9.806]], "Si": [[6.218, 3.966, 8.2], [1.567, 5.857, 3.77], [4.96, 6.545, 7.675], [4.587, 6.221, 2.9], [10.182, 8.101, 2.465], [3.2, 10.008, 6.485], [8.51, 1.413, 9.987], [6.558, 2.416, 5.778], [3.452, 9.747, 9.604], [9.679, 1.323, 2.433], [2.114, 7.235, 6.509], [6.51, 9.87, 9.371], [1.545, 4.736, 10.12], [9.44, 4.439, 2.527], [1.32, 7.533, 9.329], [7.238, 5.291, 4.566], [8.961, 7.918, 9.985], [8.297, 9.487, 4.34], [4.541, 5.225, 10.173]]}}, "run_times": ["a learned potential's quench at 7 K/ps in LAMMPS, 4 melts to a run, 4 runs (399 atoms): 3,683 to 3,754 s each on 4 vCPUs (AMD EPYC).", "a learned potential's quench of 6 small cells in LAMMPS (80 atoms): 181 s on 4 vCPUs (AMD EPYC).", "r²SCAN relaxation, 6 runs (77 to 80 atoms): 15 to 82 s each on 16 vCPUs (AMD EPYC, Intel Xeon).", "r²SCAN single point, 6 runs (77 to 80 atoms): 7 to 23 s each on 16 vCPUs (Intel Xeon).", "HSE06 single point, 6 runs (77 to 80 atoms): 16 to 37 s each on 16 vCPUs (Intel Xeon)."]}